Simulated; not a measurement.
{"material": "Cmc2₁ Cs₂S₃(010) on P2/c ScNbO₄(110)", "family": "junctions of semiconductors and insulators", "design": {"substrate": "ScNbO4", "film": "Cs2S3", "fit": 1}, "method": "One abrupt interface between two stoichiometric slabs in vacuum, at 0 K, with the film strained to the substrate. Indices are on the axes of each space group's standard setting. Each crystal was relaxed beforehand in r²SCAN+rVV10 in VASP. The learned potential PET-MAD ranked its faces and endings, and with D3 chose the arrangement, and but for magnetic metals and some other magnets set the film's thinning and inner displacements and each slab's far face, which DFT holds as they are. r²SCAN+rVV10 in our DFT code (PAW, 480 eV, dipole correction) relaxed up to 6 Å on each side of the interface, and the same atoms of each slab alone, for up to three pairs of endings. The values are those of the pair with the highest work of separation less the cost of its two cuts, which is the potential's less what the bare slabs gain in DFT. Band edges are those of the unstrained bulk crystals in HSE06, plus any spin–orbit shift from r²SCAN in VASP, lined up by the atoms' potentials in each slab's middle, and followed to the interface along any field there.", "check_against_measurements": {"summary": "The valence offsets were compared with published measurements on 103 pairs, whatever face was measured, and the conduction offsets on 40, many of them derived from measured gaps. They were 0.91 and 0.93 eV off (root mean square). Half of the valence offsets were within 0.38 eV, but 19 missed by over 1 eV, and the worst by 3.9 eV. Sorted afterwards, those with a face that is said to be made neutral by a partly filled plane, or with a warning of a field, did no better than predicting no change, and those with a gap of over 6 eV were about 1.2 eV off. The work and the dipole are unchecked. About a fifth of the library was added after this comparison: most of its magnets, ordered alloys and semimetals, every crystal of over 24 atoms, and those with Pr, Nd or a noble gas.", "properties": {"valence offset": {"bar": "missed, with a mean error in a change of 0.92 eV, against a bar of 0.35 and 1.76 for predicting no change", "least_change_taken_as_resolved": "0.95 eV"}, "conduction offset": {"bar": "missed, with a mean error in a change of 0.70 eV, against a bar of 0.35 and 1.42 for predicting no change", "least_change_taken_as_resolved": "0.95 eV"}}}, "warnings": ["Nothing tests how far the two crystals would react in time, or whether this interface could be grown. Other faces, endings or oxygen contents can give very different values."], "caution": "Some of these results are doubtful; see the notes after them.", "substrate": {"formula": "ScNbO4", "space_group": "P2/c", "lattice_lengths_A": [4.818, 5.673, 5.089], "face": "(110)", "cells_in_the_ending": 1, "outer_planes_before_relaxing": "ScNbO₂, O₂ at 0.8 Å, O₂ at 2.0 Å, ScNbO₂ at 2.7 Å", "on_the_relaxed_bare_face": "each element's outermost atom lies at a depth of 0.0 Å for O, 0.6 Å for Sc and 0.7 Å for Nb", "hse06_gap_eV": 5.14, "r2scan_rvv10_gap_without_spin_orbit_coupling_eV": 4.0, "spin_orbit_coupling_included": true, "bare_ionisation_energy_eV": 8.0, "bare_electron_affinity_eV": 2.86}, "film": {"formula": "Cs2S3", "space_group": "Cmc2_1", "lattice_lengths_A": [7.67, 10.953, 7.985], "face": "(010)", "cells_in_the_ending": 1, "outer_planes_before_relaxing": "Cs, Cs at 0.4 Å, S₂ at 1.1 Å, S at 1.5 Å", "on_the_relaxed_bare_face": "each element's outermost atom lies at a depth of 0.0 Å for Cs and 0.8 Å for S", "note": "The lattice lengths are the unstrained crystal's, and the bare levels the strained film's.", "hse06_gap_eV": 2.42, "r2scan_rvv10_gap_without_spin_orbit_coupling_eV": 1.62, "spin_orbit_coupling_included": true, "bare_ionisation_energy_eV": 3.24, "bare_electron_affinity_eV": 0.82}, "fit": "2 cells of Cs₂S₃(010) on 3 of ScNbO₄(110), with [100] along [1-10], in 113.6 Å² and 260 atoms; the film is strained by −2.7% and −4.6% in the plane and +3.3% along its normal", "values": {"valence_offset_eV": 3.22, "conduction_offset_eV": 0.5, "work_of_separation_J_per_m2": 0.53, "shortest_distance_across_A": 2.61, "interface_dipole_eV": -1.54, "alignment": "staggered (type II), with the lower conduction edge in ScNbO₄ and the higher valence edge in Cs₂S₃"}, "standard_errors": {}, "definitions": {"valence_offset_eV": "The film's valence edge less the substrate's.", "conduction_offset_eV": "The film's conduction edge less the substrate's.", "work_of_separation_J_per_m2": "The energy to part the interface into two relaxed slabs, with the film still strained.", "shortest_distance_across_A": "The shortest distance between an atom of the substrate and one of the film.", "interface_dipole_eV": "How far joining raises the film's levels against the substrate's, from where a common vacuum level puts them."}, "search": ["the learned potential PET-MAD, with D3's dispersion, relaxed 32 placings, and has a work of separation of 0.58 J/m² for this one", "ScNbO₄ ends, before relaxing and in one cell of its face, in ScNbO₂, O₂ at 0.8 Å, O₂ at 2.0 Å, ScNbO₂ at 2.7 Å", "Cs₂S₃ ends, before relaxing and in one cell of its face, in Cs, Cs at 0.4 Å, S₂ at 1.1 Å, S at 1.5 Å"], "other_endings": [], "bonding": "shortest distance across 2.61 Å (S–Sc, the film's atom first); contacts within 1.17 times their covalent radii and 0.7 Å of both atoms' shortest: S–Sc 1.8 per nm² at 2.61–2.65 Å, S–Nb 0.9 per nm² at 2.72 Å, Cs–O 10.6 per nm² at 2.84–3.55 Å, Cs–Sc 0.9 per nm² at 3.62 Å", "structure": {"cell_A": [[-0.096, 7.442, 0.0], [-15.267, 0.0, 0.0], [0.0, 0.0, 53.76]], "symbols": "O O Sc Nb O O O O Nb Sc O O O O Sc Nb O O O O Nb Sc O O O O Sc Nb O O O O Nb Sc O O O O Sc Nb O O O O Nb Sc O O O O Sc Nb O O O O Nb Sc O O O O Sc Nb O O O O Nb Sc O O O O Sc Nb O O O O Nb Sc O O O O Sc Nb O O O O Nb Sc O O O O Sc Nb O O O O Nb Sc O O O O Sc Nb O O O O Nb Sc O O O O Sc Nb O O O O Nb Sc O O O O Sc Nb O O O O Nb Sc O O O O Sc Nb O O O O Nb Sc O O O O Sc Nb O O O O Nb Sc O O O O Sc Nb O O O O Nb Sc O O Cs Cs S S S S S S Cs Cs Cs Cs S S S S S S Cs Cs Cs Cs S S S S S S Cs Cs Cs Cs S S S S S S Cs Cs Cs Cs S S S S S S Cs Cs Cs Cs S S S S S S Cs Cs Cs Cs S S S S S S Cs Cs Cs Cs S S S S S S Cs Cs", "substrate_atoms": 180, "positions_from_the_learned_potential_A": [[-5.86, 4.29, 6.56], [-6.35, 0.84, 6.51], [-6.1, 6.29, 7.14], [-6.36, 2.58, 7.24], [-8.08, 2.98, 7.63], [-9.42, 6.88, 7.74], [-5.47, 2.3, 8.88], [-7.08, 5.98, 8.87], [-8.75, 6.91, 9.45], [-8.78, 3.16, 9.51], [-7.92, 1.18, 9.71], [-9.68, 4.99, 9.74], [-5.28, 7.29, 10.53], [-7.03, 3.67, 10.58], [-6.2, 1.62, 10.8], [-6.21, 5.34, 10.81], [-7.81, 6.35, 11.31], [-9.57, 2.64, 11.43], [-5.44, 5.28, 12.52], [-7.16, 1.58, 12.61], [-8.76, 2.6, 13.13], [-8.81, 6.32, 13.13], [-7.99, 4.3, 13.35], [-9.7, 0.67, 13.39], [-5.28, 2.95, 14.22], [-7.09, 6.76, 14.26], [-6.26, 4.74, 14.47], [-6.22, 1.01, 14.48], [-7.82, 2.04, 14.99], [-9.63, 5.78, 15.09], [-5.44, 0.96, 16.19], [-7.25, 4.7, 16.29], [-8.86, 5.72, 16.8], [-8.81, 2.0, 16.8], [-8.08, 7.42, 17.02], [-9.8, 3.79, 17.06], [-5.37, 6.06, 17.89], [-7.09, 2.43, 17.93], [-6.26, 0.42, 18.15], [-6.31, 4.13, 18.15], [-7.92, 5.16, 18.66], [-9.63, 1.45, 18.76], [-5.49, 4.13, 19.84], [-7.29, 0.35, 19.97], [-8.81, 1.43, 20.42], [-8.92, 5.21, 20.44], [-8.06, 3.13, 20.68], [-9.92, 7.01, 20.75], [-5.39, 1.72, 21.53], [-7.3, 5.58, 21.78], [-6.25, 3.54, 21.7], [-6.42, 7.3, 21.89], [-7.93, 0.95, 22.38], [-9.71, 4.69, 22.3], [-5.79, 7.3, 23.6], [-6.7, 3.77, 23.65], [-8.39, 4.6, 23.71], [-9.49, 1.39, 23.55], [-8.43, 6.09, 24.67], [-9.2, 3.08, 24.57], [-0.77, 4.29, 6.56], [-1.26, 0.84, 6.51], [-1.01, 6.29, 7.14], [-1.27, 2.58, 7.24], [-2.99, 2.98, 7.63], [-4.33, 6.88, 7.74], [-0.38, 2.3, 8.88], [-1.99, 5.98, 8.87], [-3.66, 6.91, 9.45], [-3.69, 3.16, 9.51], [-2.83, 1.18, 9.71], [-4.59, 4.99, 9.74], [-0.2, 7.29, 10.53], [-1.94, 3.67, 10.58], [-1.11, 1.62, 10.8], [-1.12, 5.34, 10.81], [-2.72, 6.35, 11.31], [-4.48, 2.64, 11.43], [-0.35, 5.28, 12.52], [-2.07, 1.58, 12.61], [-3.67, 2.6, 13.13], [-3.72, 6.32, 13.13], [-2.9, 4.3, 13.35], [-4.61, 0.67, 13.39], [-0.19, 2.95, 14.22], [-2.0, 6.76, 14.26], [-1.18, 4.74, 14.47], [-1.13, 1.01, 14.48], [-2.73, 2.04, 14.99], [-4.54, 5.78, 15.09], [-0.35, 0.96, 16.19], [-2.16, 4.7, 16.29], [-3.77, 5.72, 16.8], [-3.72, 2.0, 16.8], [-3.0, 7.42, 17.02], [-4.71, 3.79, 17.06], [-0.29, 6.06, 17.89], [-2.0, 2.43, 17.93], [-1.18, 0.42, 18.15], [-1.22, 4.13, 18.15], [-2.83, 5.16, 18.66], [-4.54, 1.45, 18.76], [-0.46, 4.07, 19.88], [-2.2, 0.32, 19.98], [-3.75, 1.38, 20.46], [-3.75, 5.16, 20.46], [-2.95, 3.04, 20.71], [-4.86, 6.87, 20.79], [-0.34, 1.74, 21.54], [-2.05, 5.56, 21.63], [-1.23, 3.58, 21.88], [-1.32, 7.28, 21.91], [-2.91, 0.71, 22.45], [-4.51, 4.46, 22.29], [-0.64, 7.29, 23.63], [-2.06, 3.72, 23.75], [-3.85, 4.06, 23.99], [-3.92, 0.38, 24.23], [-3.79, 5.74, 24.79], [-4.3, 2.34, 24.62], [-10.95, 4.29, 6.56], [-11.43, 0.84, 6.51], [-11.18, 6.29, 7.14], [-11.44, 2.58, 7.24], [-13.17, 2.98, 7.63], [-14.51, 6.88, 7.74], [-10.56, 2.3, 8.88], [-12.16, 5.98, 8.87], [-13.84, 6.91, 9.45], [-13.86, 3.16, 9.51], [-13.01, 1.18, 9.71], [-14.77, 4.99, 9.74], [-10.37, 7.29, 10.53], [-12.11, 3.67, 10.58], [-11.29, 1.62, 10.8], [-11.29, 5.34, 10.81], [-12.9, 6.35, 11.31], [-14.66, 2.64, 11.43], [-10.53, 5.28, 12.52], [-12.24, 1.58, 12.61], [-13.85, 2.6, 13.13], [-13.9, 6.32, 13.13], [-13.08, 4.3, 13.35], [-14.79, 0.67, 13.39], [-10.37, 2.95, 14.22], [-12.18, 6.76, 14.26], [-11.35, 4.74, 14.47], [-11.31, 1.01, 14.48], [-12.91, 2.04, 14.99], [-14.72, 5.78, 15.09], [-10.53, 0.96, 16.19], [-12.34, 4.7, 16.29], [-13.95, 5.72, 16.8], [-13.9, 2.0, 16.8], [-13.17, 7.42, 17.02], [-14.88, 3.79, 17.06], [-10.46, 6.06, 17.89], [-12.18, 2.43, 17.93], [-11.35, 0.42, 18.15], [-11.4, 4.13, 18.15], [-13.01, 5.16, 18.66], [-14.72, 1.45, 18.76], [-10.58, 4.09, 19.84], [-12.3, 0.44, 20.0], [-13.99, 1.41, 20.49], [-14.05, 5.09, 20.47], [-13.14, 3.08, 20.69], [-14.97, 6.9, 20.78], [-10.36, 1.83, 21.76], [-12.32, 5.55, 21.6], [-11.4, 3.65, 21.74], [-11.57, 7.23, 21.81], [-13.07, 0.78, 22.36], [-14.72, 4.41, 22.43], [-10.94, 7.38, 23.58], [-12.04, 3.58, 23.64], [-13.75, 4.05, 24.06], [-13.93, 0.41, 24.18], [-13.8, 5.85, 24.64], [-14.52, 2.37, 24.44], [-14.1, 5.97, 47.25], [-11.8, 2.26, 47.09], [-8.95, 3.91, 46.32], [-8.93, 0.56, 46.36], [-7.77, 2.24, 45.95], [-11.65, 5.97, 44.86], [-12.79, 4.28, 44.45], [-12.73, 0.21, 44.45], [-8.18, 5.98, 43.65], [-10.05, 2.25, 43.41], [-13.92, 2.23, 41.73], [-11.97, 5.97, 41.43], [-8.95, 0.21, 40.66], [-8.95, 4.29, 40.68], [-7.83, 6.0, 40.25], [-11.6, 2.28, 39.19], [-12.71, 0.58, 38.77], [-12.82, 3.93, 38.78], [-8.1, 2.25, 38.01], [-10.15, 5.95, 37.72], [-13.97, 5.95, 36.07], [-11.92, 2.25, 35.77], [-9.0, 3.93, 35.0], [-8.9, 0.57, 35.02], [-7.78, 2.28, 34.6], [-11.65, 6.0, 33.53], [-12.76, 4.3, 33.11], [-12.77, 0.21, 33.12], [-8.15, 5.97, 32.35], [-10.1, 2.23, 32.06], [-13.71, 2.3, 29.96], [-11.98, 6.1, 30.05], [-8.88, 0.22, 29.26], [-9.19, 4.25, 29.38], [-7.98, 5.87, 28.9], [-12.14, 2.18, 26.94], [-13.31, 0.48, 26.79], [-13.34, 3.86, 26.82], [-7.0, 1.57, 26.14], [-10.67, 5.8, 26.38], [-6.47, 5.97, 47.25], [-4.17, 2.26, 47.09], [-1.32, 3.91, 46.32], [-1.29, 0.56, 46.36], [-0.13, 2.24, 45.95], [-4.01, 5.97, 44.86], [-5.16, 4.28, 44.45], [-5.09, 0.21, 44.45], [-0.55, 5.98, 43.65], [-2.42, 2.25, 43.41], [-6.28, 2.23, 41.73], [-4.33, 5.97, 41.43], [-1.32, 0.21, 40.66], [-1.31, 4.29, 40.68], [-0.2, 6.0, 40.25], [-3.97, 2.28, 39.19], [-5.08, 0.58, 38.77], [-5.18, 3.93, 38.78], [-0.47, 2.25, 38.01], [-2.51, 5.95, 37.72], [-6.33, 5.95, 36.07], [-4.28, 2.25, 35.77], [-1.36, 3.93, 35.0], [-1.26, 0.57, 35.02], [-0.15, 2.28, 34.6], [-4.02, 6.0, 33.53], [-5.12, 4.3, 33.11], [-5.13, 0.21, 33.12], [-0.51, 5.97, 32.35], [-2.46, 2.23, 32.06], [-6.45, 2.42, 30.47], [-4.27, 5.98, 29.98], [-1.04, 0.12, 29.44], [-1.23, 4.22, 29.47], [-15.27, 5.85, 29.2], [-3.96, 1.65, 28.33], [-4.02, 0.11, 26.9], [-4.6, 3.47, 27.67], [-1.23, 2.18, 26.56], [-1.23, 5.77, 26.21]], "relaxed_positions_A": [[-5.86, 4.29, 6.56], [-6.35, 0.84, 6.51], [-6.1, 6.29, 7.14], [-6.36, 2.58, 7.24], [-8.08, 2.98, 7.63], [-9.42, 6.88, 7.74], [-5.47, 2.3, 8.88], [-7.08, 5.98, 8.87], [-8.75, 6.91, 9.45], [-8.78, 3.16, 9.51], [-7.92, 1.18, 9.71], [-9.68, 4.99, 9.74], [-5.28, 7.29, 10.53], [-7.03, 3.67, 10.58], [-6.2, 1.62, 10.8], [-6.21, 5.34, 10.81], [-7.81, 6.35, 11.31], [-9.57, 2.64, 11.43], [-5.44, 5.28, 12.52], [-7.16, 1.58, 12.61], [-8.76, 2.6, 13.13], [-8.81, 6.32, 13.13], [-7.99, 4.3, 13.35], [-9.7, 0.67, 13.39], [-5.28, 2.95, 14.22], [-7.09, 6.76, 14.26], [-6.26, 4.74, 14.47], [-6.22, 1.01, 14.48], [-7.82, 2.04, 14.99], [-9.63, 5.78, 15.09], [-5.44, 0.96, 16.19], [-7.25, 4.7, 16.29], [-8.86, 5.72, 16.8], [-8.81, 2.0, 16.8], [-8.08, 7.42, 17.02], [-9.8, 3.79, 17.06], [-5.37, 6.06, 17.89], [-7.09, 2.43, 17.93], [-6.26, 0.42, 18.15], [-6.31, 4.13, 18.15], [-7.92, 5.16, 18.66], [-9.63, 1.45, 18.76], [-5.5, 4.13, 19.83], [-7.3, 0.35, 19.95], [-8.81, 1.42, 20.44], [-8.92, 5.21, 20.45], [-8.06, 3.12, 20.68], [-9.92, 7.0, 20.74], [-5.4, 1.71, 21.52], [-7.31, 5.56, 21.78], [-6.25, 3.54, 21.71], [-6.41, 7.29, 21.88], [-7.93, 0.93, 22.37], [-9.72, 4.69, 22.29], [-5.78, 7.26, 23.57], [-6.71, 3.79, 23.65], [-8.4, 4.62, 23.7], [-9.45, 1.35, 23.59], [-8.45, 6.13, 24.64], [-9.21, 3.09, 24.53], [-0.77, 4.29, 6.56], [-1.26, 0.84, 6.51], [-1.01, 6.29, 7.14], [-1.27, 2.58, 7.24], [-2.99, 2.98, 7.63], [-4.33, 6.88, 7.74], [-0.38, 2.3, 8.88], [-1.99, 5.98, 8.87], [-3.66, 6.91, 9.45], [-3.69, 3.16, 9.51], [-2.83, 1.18, 9.71], [-4.59, 4.99, 9.74], [-0.2, 7.29, 10.53], [-1.94, 3.67, 10.58], [-1.11, 1.62, 10.8], [-1.12, 5.34, 10.81], [-2.72, 6.35, 11.31], [-4.48, 2.64, 11.43], [-0.35, 5.28, 12.52], [-2.07, 1.58, 12.61], [-3.67, 2.6, 13.13], [-3.72, 6.32, 13.13], [-2.9, 4.3, 13.35], [-4.61, 0.67, 13.39], [-0.19, 2.95, 14.22], [-2.0, 6.76, 14.26], [-1.18, 4.74, 14.47], [-1.13, 1.01, 14.48], [-2.73, 2.04, 14.99], [-4.54, 5.78, 15.09], [-0.35, 0.96, 16.19], [-2.16, 4.7, 16.29], [-3.77, 5.72, 16.8], [-3.72, 2.0, 16.8], [-3.0, 7.42, 17.02], [-4.71, 3.79, 17.06], [-0.29, 6.06, 17.89], [-2.0, 2.43, 17.93], [-1.18, 0.42, 18.15], [-1.22, 4.13, 18.15], [-2.83, 5.16, 18.66], [-4.54, 1.45, 18.76], [-0.47, 4.07, 19.87], [-2.19, 0.32, 19.96], [-3.74, 1.37, 20.48], [-3.74, 5.15, 20.49], [-2.95, 3.03, 20.71], [-4.86, 6.86, 20.76], [-0.35, 1.74, 21.53], [-2.04, 5.55, 21.62], [-1.23, 3.58, 21.92], [-1.32, 7.28, 21.91], [-2.92, 0.7, 22.42], [-4.51, 4.45, 22.3], [-0.67, 7.31, 23.62], [-2.13, 3.69, 23.75], [-3.9, 4.04, 24.03], [-3.93, 0.37, 24.27], [-3.82, 5.75, 24.78], [-4.39, 2.3, 24.56], [-10.95, 4.29, 6.56], [-11.43, 0.84, 6.51], [-11.18, 6.29, 7.14], [-11.44, 2.58, 7.24], [-13.17, 2.98, 7.63], [-14.51, 6.88, 7.74], [-10.56, 2.3, 8.88], [-12.16, 5.98, 8.87], [-13.84, 6.91, 9.45], [-13.86, 3.16, 9.51], [-13.01, 1.18, 9.71], [-14.77, 4.99, 9.74], [-10.37, 7.29, 10.53], [-12.11, 3.67, 10.58], [-11.29, 1.62, 10.8], [-11.29, 5.34, 10.81], [-12.9, 6.35, 11.31], [-14.66, 2.64, 11.43], [-10.53, 5.28, 12.52], [-12.24, 1.58, 12.61], [-13.85, 2.6, 13.13], [-13.9, 6.32, 13.13], [-13.08, 4.3, 13.35], [-14.79, 0.67, 13.39], [-10.37, 2.95, 14.22], [-12.18, 6.76, 14.26], [-11.35, 4.74, 14.47], [-11.31, 1.01, 14.48], [-12.91, 2.04, 14.99], [-14.72, 5.78, 15.09], [-10.53, 0.96, 16.19], [-12.34, 4.7, 16.29], [-13.95, 5.72, 16.8], [-13.9, 2.0, 16.8], [-13.17, 7.42, 17.02], [-14.88, 3.79, 17.06], [-10.46, 6.06, 17.89], [-12.18, 2.43, 17.93], [-11.35, 0.42, 18.15], [-11.4, 4.13, 18.15], [-13.01, 5.16, 18.66], [-14.72, 1.45, 18.76], [-10.57, 4.08, 19.83], [-12.3, 0.44, 19.99], [-13.99, 1.4, 20.5], [-14.05, 5.08, 20.51], [-13.13, 3.06, 20.69], [-14.96, 6.89, 20.78], [-10.34, 1.82, 21.79], [-12.31, 5.55, 21.59], [-11.39, 3.63, 21.75], [-11.57, 7.23, 21.82], [-13.08, 0.77, 22.36], [-14.73, 4.4, 22.43], [-10.93, 7.36, 23.58], [-12.06, 3.57, 23.62], [-13.75, 4.04, 24.09], [-13.95, 0.42, 24.21], [-13.86, 5.86, 24.6], [-14.56, 2.38, 24.42], [-14.08, 5.98, 47.24], [-11.78, 2.27, 47.07], [-8.93, 3.93, 46.3], [-8.9, 0.57, 46.34], [-7.74, 2.25, 45.93], [-11.62, 5.99, 44.84], [-12.77, 4.29, 44.43], [-12.7, 0.22, 44.44], [-8.16, 5.99, 43.63], [-10.03, 2.26, 43.39], [-13.89, 2.24, 41.71], [-11.94, 5.98, 41.41], [-8.93, 0.22, 40.64], [-8.92, 4.31, 40.66], [-7.81, 6.01, 40.24], [-11.58, 2.29, 39.18], [-12.69, 0.59, 38.75], [-12.79, 3.94, 38.76], [-8.08, 2.26, 37.99], [-10.12, 5.96, 37.7], [-13.94, 5.96, 36.05], [-11.9, 2.26, 35.75], [-8.97, 3.94, 34.99], [-8.87, 0.59, 35.0], [-7.76, 2.29, 34.58], [-11.63, 6.01, 33.52], [-12.74, 4.31, 33.09], [-12.74, 0.22, 33.11], [-8.13, 5.98, 32.34], [-10.07, 2.24, 32.04], [-13.67, 2.3, 30.0], [-11.94, 6.09, 30.09], [-8.86, 0.23, 29.25], [-9.14, 4.23, 29.32], [-7.94, 5.88, 28.86], [-12.14, 2.19, 26.88], [-13.29, 0.47, 26.77], [-13.33, 3.88, 26.77], [-7.05, 1.63, 26.3], [-10.6, 5.81, 26.48], [-6.45, 5.98, 47.24], [-4.14, 2.27, 47.07], [-1.3, 3.93, 46.3], [-1.27, 0.57, 46.34], [-0.11, 2.25, 45.93], [-3.99, 5.99, 44.84], [-5.14, 4.29, 44.43], [-5.07, 0.22, 44.44], [-0.52, 5.99, 43.63], [-2.39, 2.26, 43.39], [-6.26, 2.24, 41.71], [-4.31, 5.98, 41.41], [-1.29, 0.22, 40.64], [-1.29, 4.31, 40.66], [-0.18, 6.01, 40.24], [-3.95, 2.29, 39.18], [-5.05, 0.59, 38.75], [-5.16, 3.94, 38.76], [-0.44, 2.26, 37.99], [-2.49, 5.96, 37.7], [-6.31, 5.96, 36.05], [-4.26, 2.26, 35.75], [-1.34, 3.94, 34.99], [-1.24, 0.59, 35.0], [-0.13, 2.29, 34.58], [-3.99, 6.01, 33.52], [-5.1, 4.31, 33.09], [-5.11, 0.22, 33.11], [-0.49, 5.98, 32.34], [-2.44, 2.24, 32.04], [-6.41, 2.45, 30.49], [-4.24, 6.01, 29.97], [-1.02, 0.14, 29.42], [-1.17, 4.22, 29.45], [-15.22, 5.87, 29.18], [-3.99, 1.78, 28.23], [-4.02, 0.16, 26.87], [-4.54, 3.61, 27.47], [-1.2, 2.16, 26.62], [-1.28, 5.76, 26.27]], "largest_force_eV_per_A": 0.043}, "notes_on_the_results": {"warnings": ["The joined cell has rearranged, moving an atom of Cs in Cs₂S₃ by 1.3 Å, and another search could end elsewhere."]}, "run_times": ["structure search with the learned potential PET-MAD and D3 (260 atoms): 1,091 s on 16 vCPUs (AMD EPYC).", "r²SCAN+rVV10 potentials and edges of a bulk crystal in our DFT code, 2 runs (10 to 12 atoms): 5 to 7 s each on 16 vCPUs (AMD EPYC).", "HSE06 band edges of a bulk crystal in our DFT code, 2 runs (10 to 12 atoms): 7 to 14 s each on 16 vCPUs (AMD EPYC).", "r²SCAN+rVV10 relaxation of a slab in our DFT code, 3 runs (80 to 260 atoms): 88 to 1,040 s each on 16 vCPUs (Intel Xeon).", "r²SCAN+rVV10 single point of a slab in our DFT code (260 atoms): 347 s on 60 vCPUs (Intel Xeon).", "r²SCAN+rVV10 single point of a slab in our DFT code, 2 runs (80 to 180 atoms): 75 to 276 s each on 16 vCPUs (Intel Xeon)."]}